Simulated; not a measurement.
{"formula": "La3Zn3Sn2", "space_group": "Cmcm", "property": "plasma frequency and Fermi velocity", "method": {"name": "r²SCAN", "program": "The DFT code and BoltzTraP2 26.3.1", "known_error": "In our tests on 28 metals, its plasma frequencies missed the measured ones by 13% in the median and were mostly too high, most of all in the magnets Fe and FeSn, at 1.7 and 2.6 times the measured."}, "notes": ["BoltzTraP2 interpolated the bands from 612 irreducible k-points. The sums over the Fermi surface are at 300 K, without spin–orbit coupling. The plasma frequency is Drude's, unscreened. All electrons are taken to have one mean free path λ, which isn't calculated. Correlations that make electrons heavier are left out."], "structure": {"cell": {"a": 4.468, "b": 11.946, "c": 16.401}, "sites": [["La", "4c", 0, 0.0654, 0.25], ["La", "8f", 0, 0.3594, 0.0941], ["Zn", "4c", 0, 0.7981, 0.25], ["Zn", "8f", 0, 0.0675, 0.0531], ["Sn", "8f", 0, 0.3452, 0.6145]], "relaxed_in": "r²SCAN", "starting_structure": "a guess, made by putting other elements into a known structure and scaling its cell"}, "values": {"plasma_frequency_eV": 1.91, "rms_fermi_velocity_1e5_m_per_s": 2.56, "resistivity_times_mean_free_path_1e-16_ohm_m2": 37.4, "lowest_plasma_frequency_eV": 1.45, "highest_plasma_frequency_eV": 2.42, "resistivity_times_mean_free_path_along_best_axis_1e-16_ohm_m2": 23.6, "resistivity_times_mean_free_path_along_worst_axis_1e-16_ohm_m2": 57.1}, "ground_state": {"method": "r²SCAN", "program": "dft", "energy_above_hull_meV_per_atom": 82, "magnetic_order": "none"}, "notes_on_the_results": {"notes": ["The plasma frequency is 2.42 eV along a, 1.71 along c and 1.45 along b, with a root mean square of 1.91. On their own k-mesh, these sums have 0.58 states per eV and atom at the Fermi level.", "The resistivity times λ is 23.6 × 10⁻¹⁶ Ω m² along a, 49.3 along c and 57.1 along b, with a harmonic mean of 37.4."]}, "run_times": {"this_property": ["r²SCAN single point with band energies, 7 runs (16 atoms, 120 k-points): from 15 s (bands at 96 k-points) to 82 s (bands at 320 k-points) on 16 vCPUs (AMD EPYC), summing to 5.3 min.", "BoltzTraP2, band interpolation and Boltzmann transport, 4 runs (16 atoms, 9 bands): from 2 s (50 irreducible k-points) to 4 s (612 irreducible k-points) on 4 vCPUs (Intel Xeon), summing to 12 s.", "Together these used 86 vCPU-minutes."]}}